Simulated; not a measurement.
{"series": "Wet etching by HF₂⁻, with 3 further water molecules: Si–H, with H or GeH₃ on the centre", "what_changes": "the number of GeH₃ groups on the centre", "about": "These values are gathered from the members' own records, and the series may have further members that aren't given here. A pair of members is compared in the methods that have both. The methods disagree on it if two put it in opposite orders, each by more than any stated margin, and it's otherwise too close to tell if one is within that margin. Signs are counted likewise. A percentage is null where the mean size is within the margin. Agreement between methods doesn't show that they're right.", "quantities": [{"quantity": "the free-energy barrier at 25 °C, in kJ/mol, as the largest rise from the separate reactants, their complex or an intermediate", "methods_and_checks": ["Each cluster is a free molecule, whose name gives the bond that breaks after a dash, or as atoms 1 and 2 of its SMILES, and one step's rate isn't a film's etch rate. The functionals' values are def2-TZVPD single points by PySCF 2.15.1, in SMD water unless another continuum is named, on B3LYP-D4's structures, which a learned potential proposed, and with B3LYP-D4's vibrations. Any CCSD(T) is Psi4 1.11's DLPNO, with MP2's correction to the basis limit and ωB97M-V's solvation. The separate reactants are the cluster alone, and the etchant with its waters, each at 1 mol/L but for water, which is pure. Every method's barrier is along the path whose top is the lowest found by ωB97M-V, though it may start from a minimum beside that path, and every method's highest free energy is on that same path, which needn't be the lowest by the other methods. These calculations missed their check against measurements. ωB97M-V's barriers are 13 kJ/mol (17%) off on average for molecules in water, and order 49 of 53 clearly different pairs rightly, but its differences are about as far off as the measured ones are large. Against films' etch rates it's 27 kJ/mol (30%) off for Si, Ge and their compounds, and 44 (54%) too low for metals' oxides. It orders only 24 of 35 clear pairs of films rightly, and wrongly makes nitride faster than silica in dilute HF, and Ge slower than Si in H₂O₂."], "members": [{"member": "SiH₃–H", "note": "Associative.", "ωB97M-V": 79.3, "PBE0-D3(BJ)": 76.7, "r²SCAN-D4": 74.9, "LC-ωPBE-D3(BJ)": 82.3, "CCSD(T)": 89.3, "ωB97M-V in C-PCM": 75.4}, {"member": "SiH₂(GeH₃)–H", "note": "Associative.", "ωB97M-V": 82.9, "PBE0-D3(BJ)": 79.1, "r²SCAN-D4": 68.9, "LC-ωPBE-D3(BJ)": 88.2, "CCSD(T)": 93.6, "ωB97M-V in C-PCM": 80.6}, {"member": "SiH(GeH₃)₂–H", "note": "Associative.", "ωB97M-V": 89.6, "PBE0-D3(BJ)": 86.5, "r²SCAN-D4": 75.9, "LC-ωPBE-D3(BJ)": 95.5, "ωB97M-V in C-PCM": 86.8}, {"member": "Si(GeH₃)₃–H", "note": "Associative.", "ωB97M-V": 99.6, "PBE0-D3(BJ)": 100.2, "r²SCAN-D4": 86.5, "LC-ωPBE-D3(BJ)": 106.9, "ωB97M-V in C-PCM": 97.7}], "agreement": {"margin": 4.0, "all methods": {"on_each_member's_sign": {"agree": 4, "disagree": 0}, "on_each_pair's_order": {"agree": 4, "disagree": 1, "too_close_to_tell": 1}}, "PBE0-D3(BJ) against ωB97M-V": {"on_each_member's_sign": {"agree": 4, "disagree": 0}, "on_each_pair's_order": {"agree": 5, "disagree": 0, "too_close_to_tell": 1}, "mean_difference": -2.22, "mean_absolute_difference_as_percent_of_the_mean_size": 2.9, "mean_absolute_difference_in_changes_between_members_as_percent_of_their_mean_size": 20.3}, "r²SCAN-D4 against ωB97M-V": {"on_each_member's_sign": {"agree": 4, "disagree": 0}, "on_each_pair's_order": {"agree": 4, "disagree": 0, "too_close_to_tell": 2}, "mean_difference": -11.3, "mean_absolute_difference_as_percent_of_the_mean_size": 12.9, "mean_absolute_difference_in_changes_between_members_as_percent_of_their_mean_size": 43.5}, "LC-ωPBE-D3(BJ) against ωB97M-V": {"on_each_member's_sign": {"agree": 4, "disagree": 0}, "on_each_pair's_order": {"agree": 5, "disagree": 0, "too_close_to_tell": 1}, "mean_difference": 5.38, "mean_absolute_difference_as_percent_of_the_mean_size": 6.1, "mean_absolute_difference_in_changes_between_members_as_percent_of_their_mean_size": 20.0}, "ωB97M-V in C-PCM against ωB97M-V": {"on_each_member's_sign": {"agree": 4, "disagree": 0}, "on_each_pair's_order": {"agree": 5, "disagree": 0, "too_close_to_tell": 1}, "mean_difference": -2.72, "mean_absolute_difference_as_percent_of_the_mean_size": 3.1, "mean_absolute_difference_in_changes_between_members_as_percent_of_their_mean_size": 9.6}, "CCSD(T) against ωB97M-V": {"on_each_member's_sign": {"agree": 2, "disagree": 0}, "on_each_pair's_order": {"agree": 0, "disagree": 0, "too_close_to_tell": 1}, "mean_difference": 10.3, "mean_absolute_difference_as_percent_of_the_mean_size": 12.8, "mean_absolute_difference_in_changes_between_members_as_percent_of_their_mean_size": null}}}, {"quantity": "the path's highest free energy above the separate reactants at 25 °C, in kJ/mol", "methods_and_checks": ["Each cluster is a free molecule, whose name gives the bond that breaks after a dash, or as atoms 1 and 2 of its SMILES, and one step's rate isn't a film's etch rate. The functionals' values are def2-TZVPD single points by PySCF 2.15.1, in SMD water unless another continuum is named, on B3LYP-D4's structures, which a learned potential proposed, and with B3LYP-D4's vibrations. Any CCSD(T) is Psi4 1.11's DLPNO, with MP2's correction to the basis limit and ωB97M-V's solvation. The separate reactants are the cluster alone, and the etchant with its waters, each at 1 mol/L but for water, which is pure. Every method's barrier is along the path whose top is the lowest found by ωB97M-V, though it may start from a minimum beside that path, and every method's highest free energy is on that same path, which needn't be the lowest by the other methods. These calculations missed their check against measurements. ωB97M-V's barriers are 13 kJ/mol (17%) off on average for molecules in water, and order 49 of 53 clearly different pairs rightly, but its differences are about as far off as the measured ones are large. Against films' etch rates it's 27 kJ/mol (30%) off for Si, Ge and their compounds, and 44 (54%) too low for metals' oxides. It orders only 24 of 35 clear pairs of films rightly, and wrongly makes nitride faster than silica in dilute HF, and Ge slower than Si in H₂O₂."], "members": [{"member": "SiH₃–H", "ωB97M-V": 79.3, "PBE0-D3(BJ)": 76.7, "r²SCAN-D4": 74.9, "LC-ωPBE-D3(BJ)": 82.3, "CCSD(T)": 89.3, "ωB97M-V in C-PCM": 75.4}, {"member": "SiH₂(GeH₃)–H", "ωB97M-V": 82.9, "PBE0-D3(BJ)": 79.1, "r²SCAN-D4": 68.9, "LC-ωPBE-D3(BJ)": 88.2, "CCSD(T)": 93.6, "ωB97M-V in C-PCM": 80.6}, {"member": "SiH(GeH₃)₂–H", "ωB97M-V": 89.6, "PBE0-D3(BJ)": 86.5, "r²SCAN-D4": 75.9, "LC-ωPBE-D3(BJ)": 95.5, "ωB97M-V in C-PCM": 86.8}, {"member": "Si(GeH₃)₃–H", "ωB97M-V": 99.6, "PBE0-D3(BJ)": 100.2, "r²SCAN-D4": 86.5, "LC-ωPBE-D3(BJ)": 106.9, "ωB97M-V in C-PCM": 97.7}], "agreement": {"margin": 4.0, "all methods": {"on_each_member's_sign": {"agree": 4, "disagree": 0}, "on_each_pair's_order": {"agree": 4, "disagree": 1, "too_close_to_tell": 1}}, "PBE0-D3(BJ) against ωB97M-V": {"on_each_member's_sign": {"agree": 4, "disagree": 0}, "on_each_pair's_order": {"agree": 5, "disagree": 0, "too_close_to_tell": 1}, "mean_difference": -2.22, "mean_absolute_difference_as_percent_of_the_mean_size": 2.9, "mean_absolute_difference_in_changes_between_members_as_percent_of_their_mean_size": 20.3}, "r²SCAN-D4 against ωB97M-V": {"on_each_member's_sign": {"agree": 4, "disagree": 0}, "on_each_pair's_order": {"agree": 4, "disagree": 0, "too_close_to_tell": 2}, "mean_difference": -11.3, "mean_absolute_difference_as_percent_of_the_mean_size": 12.9, "mean_absolute_difference_in_changes_between_members_as_percent_of_their_mean_size": 43.5}, "LC-ωPBE-D3(BJ) against ωB97M-V": {"on_each_member's_sign": {"agree": 4, "disagree": 0}, "on_each_pair's_order": {"agree": 5, "disagree": 0, "too_close_to_tell": 1}, "mean_difference": 5.38, "mean_absolute_difference_as_percent_of_the_mean_size": 6.1, "mean_absolute_difference_in_changes_between_members_as_percent_of_their_mean_size": 20.0}, "ωB97M-V in C-PCM against ωB97M-V": {"on_each_member's_sign": {"agree": 4, "disagree": 0}, "on_each_pair's_order": {"agree": 5, "disagree": 0, "too_close_to_tell": 1}, "mean_difference": -2.72, "mean_absolute_difference_as_percent_of_the_mean_size": 3.1, "mean_absolute_difference_in_changes_between_members_as_percent_of_their_mean_size": 9.6}, "CCSD(T) against ωB97M-V": {"on_each_member's_sign": {"agree": 2, "disagree": 0}, "on_each_pair's_order": {"agree": 0, "disagree": 0, "too_close_to_tell": 1}, "mean_difference": 10.3, "mean_absolute_difference_as_percent_of_the_mean_size": 12.8, "mean_absolute_difference_in_changes_between_members_as_percent_of_their_mean_size": null}}}]}